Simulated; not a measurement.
{"film": "amorphous In–Ga–Zn oxide (In:Ga:Zn = 2:3:1)", "defect": "one added F", "series": "Added F atoms in amorphous In–Ga–Zn oxide (In:Ga:Zn = 2:3:1), from site to site", "method": "Plane-wave PAW DFT in our DFT code, at the one k-point (¼, ¼, ¼) and at the film's own fixed lattice. r²SCAN found the structures, with the middle of a smooth cutoff at 330 eV in the searches and then at 540 eV. HSE06, DD-PBE0 and HISS are single points at those structures, at 510 eV. DD-PBE0 has 1/ε∞ = 0.282 of exact exchange, by the film's calculated ε∞, and HISS is a double range-separated hybrid. An even number of electrons was relaxed without spin, and then tested for a lower magnetic state in r²SCAN, but not in the hybrids. \"HSE06, relaxed\" is no single point, but has each structure converged again in HSE06. At each charge DFT relaxed starting structures about the site. Where a first round of those gave a form of the wanted sort, with an even number of electrons, a learned potential proposed more. The lowest form of that sort was taken, which needn't be the lowest in the cell. Where hops were searched, it then settled, step by step, into any lower minimum that it reaches with its charge kept, either over less than 0.2 eV or, if that minimum is no hop away, by a way no higher than its lowest hop. The film wasn't annealed about it. Only the ion F⁻ was searched, between the film's atoms or in the place of an O that it pushes out. The first starts lay within about 3.5 Å of the chosen O, and were followed wherever they relaxed to. A hop moves the defect by over 1.5 Å, or changes which anions are bonded to each other. It keeps its charge all the way, and in r²SCAN has a barrier back of at least 0.15 eV. Ways on which the charge leaves for a band weren't aimed at, and don't count. A move of under 2.5 Å counts only if the ion both loses a metal and gains one. Changing places with an O was hardly searched. A hop may only cross the void that it's in, and leaving that can take several times as much, so the lowest doesn't show how mobile it is. A hop's barrier is r²SCAN's highest saddle over the start, with no zero-point energy or correction for images. Where it has several, those within 0.1 eV of that one were tested too, and some lower ones, as where its prefactor is large. Its rate adds the waiting time over any of them that lengthens the wait by a quarter or more in some method. An untested one may still be the slowest. A rate is along that one way, and counts no time in any minimum but the start. A hop's end may fall further. A single hop may be undone, so these aren't the activation energies of diffusion. Climbing-image nudged elastic bands (NEBs) ran towards the likeliest neighbouring minima. A saddle was sought at each hump, and any that converged was relaxed down both sides, until saddles, or NEBs with no hump, joined the two ends, or a few rounds had run. The lowest hops found are given, with each sort of end in turn. Rates are from harmonic transition-state theory with quantum modes and no thermal expansion, times Skodje and Truhlar's tunnelling factor for a parabolic barrier. A prefactor is one saddle's rate divided by exp(−barrier/kT), so it includes the zero-point energy, which the barrier leaves out. Every method's rate has r²SCAN's prefactor, in which any other mode within 15 cm⁻¹ of zero counts as 15. The modes are the whole cell's, at the lower cutoff. Structures and charges are r²SCAN's. A way that was still unjoined after a few rounds of NEBs was dropped, unless those put it under every joined hop, in which case more were run. In, Ga and Zn count as bonded to O, F or N within 2.65, 2.35 and 2.5 Å, and to Cl within 0.35 more. Two anions are bonded within 2.1 Å, or 2.3 with Cl. A metal's count of O leaves out an added O₂. Its bond to O is broken or made if it passes that length by 0.15 Å on both sides.", "film's_making": "The film is modelled by 8 cubic, periodic and stoichiometric cells of 174 atoms, with no surface and no hydrogen of their own. A learned potential cooled each from a melt, at 10 K/ps from 1,900 to 700 K, at no pressure. r²SCAN relaxed the cells to zero pressure, though a cube keeps a shear stress of about 1 GPa, and aged them: it put a vacancy (neutral, and +2) or a proton at each O, or a hydride beside each metal atom, relaxed, undid that and relaxed again, and kept any form that was over 0.04 eV lower with no O–O or metal–metal bond. A wider search can still find lower ones. A sputtered or ALD film isn't made so, and its structure may differ.", "known_errors": "At 14 sites of seven such defects in two compositions, r²SCAN's search was repeated with about twice the starts and paths. Two, of F and Cl in an O's place, found lower starts and hadn't ended. Of the others' 14 lowest barriers, eight stayed within 0.05 eV, and six fell, by 3 to 23%, so a lower hop is often missed. Converged again in cells four times as large, in r²SCAN at the lower cutoff, 13 barriers moved by 0.06 eV (root mean square; 4% of their mean), and one of them by about 20%. Another, which moves 26 atoms, didn't converge there. At the same structures, 94 r²SCAN barriers, none of them O₂'s, differed in VASP by 0.05 eV (root mean square; 4% of their mean), and the oxide ion's by 9%. Against the RPA at the same structures, 131 barriers of F, Cl, N₂ and the oxide ion differed by 8% in r²SCAN, 4% in HSE06, 5% in DD-PBE0 and 14% in HISS (root mean squares, over their mean of 1.3 eV). These defects' prefactors weren't tested, and nor was the harmonic approximation.", "lab_check": "We know of no measured barrier or rate that is surely this defect's, so these values are unchecked.", "cell": {"atoms": "In24 Ga36 Zn12 O102", "side_Å": 12.95, "film's_density_g/cm³": 5.81}, "site": "cell 3, site 127, an O that was chosen at random, apart from its cell's others", "charges": [{"charge": "−1", "start": {"it_is": "a fluoride ion", "its_anions": [{"atom": "F", "its_metals_(and_how_many_O_each_has)": "Zn at 2.14 Å (4 O), In at 2.20 Å (5 O), In at 2.29 Å (4 O)", "Bader_charge_e": -0.8}]}, "search": "21 relaxations at neighbouring places, 16 NEBs and 24 saddles, some of which may be the same", "hops": [{"hop": "F moves to another place", "its_move_Å": 3.72, "its_metals": {"kept": "In", "lost": "InZn", "gained": "Zn"}, "saddles_on_the_way": 1, "film's_change": {"furthest_move": "F by 3.72 Å", "move_over_0.5_Å": "1 F, 1 Zn and 1 O", "bonds_broken": "3 Zn–O"}, "saddle": {"its_unstable_mode_moves_most": "F", "its_anions": [{"atom": "F", "its_metals_(and_how_many_O_each_has)": "Zn at 1.99 Å (3 O), In at 2.05 Å (4 O)", "Bader_charge_e": -0.78}], "atoms_within_3.5_Å_of_the_moving_F_xyz": "F 0.00 0.00 0.00; Zn 0.65 1.67 -0.86; In 1.51 -1.24 0.63; O -2.40 -0.95 -0.42; O -0.96 1.67 -1.86; O 2.13 1.65 0.25; O 0.33 -2.72 -0.21; Zn -1.29 -2.32 -1.07; O 1.69 -0.35 2.46; In -2.84 0.93 -1.09; O 3.16 -1.00 -0.54", "imaginary_wavenumber_cm⁻¹": 60}, "end": {"it_is": "a fluoride ion", "its_anions": [{"atom": "F", "its_metals_(and_how_many_O_each_has)": "Zn at 2.03 Å (3 O), In at 2.18 Å (4 O)", "Bader_charge_e": -0.79}]}, "end_over_the_start_eV": {"r²SCAN": 0.64, "HSE06": 0.66, "DD-PBE0": 0.66, "HISS": 0.64, "HSE06, relaxed": 0.65}, "barrier_eV": {"r²SCAN": 1.13, "HSE06": 1.09, "DD-PBE0": 1.08, "HISS": 1.04, "HSE06, relaxed": 1.1}, "barrier's_range_across_methods": {"eV": 0.1, "percent_of_their_mean": 9}, "zero-point_change_eV": 0.05, "rates": {"100 °C": {"prefactor_THz": 2.6, "log10_of_the_rate_per_second": {"r²SCAN": -2.9, "HSE06": -2.3, "DD-PBE0": -2.2, "HISS": -1.6, "HSE06, relaxed": -2.4}, "range_in_decades": 1.3}, "250 °C": {"prefactor_THz": 3.4, "log10_of_the_rate_per_second": {"r²SCAN": 1.6, "HSE06": 2.1, "DD-PBE0": 2.1, "HISS": 2.6, "HSE06, relaxed": 2.0}, "range_in_decades": 0.9}, "400 °C": {"prefactor_THz": 3.8, "log10_of_the_rate_per_second": {"r²SCAN": 4.1, "HSE06": 4.4, "DD-PBE0": 4.5, "HISS": 4.8, "HSE06, relaxed": 4.4}, "range_in_decades": 0.7}}}, {"hop": "F moves to another place", "its_move_Å": 2.81, "its_metals": {"kept": "none", "lost": "In2Zn", "gained": "InGa"}, "saddles_on_the_way": 1, "film's_change": {"furthest_move": "F by 2.81 Å", "move_over_0.5_Å": "1 F, 5 O and 1 Ga", "bonds_broken": "1 In–O, 1 Ga–O and 2 Zn–O", "bonds_made": "1 In–O and 1 Zn–O"}, "saddle": {"its_unstable_mode_moves_most": "F", "its_anions": [{"atom": "F", "its_metals_(and_how_many_O_each_has)": "Ga at 2.00 Å (4 O), Zn at 2.05 Å (3 O)", "Bader_charge_e": -0.81}], "atoms_within_3.5_Å_of_the_moving_F_xyz": "F 0.00 0.00 0.00; Ga 0.75 1.83 -0.27; Zn -0.40 -1.35 1.48; O 2.17 0.81 -0.92; O 0.47 1.94 1.63; O -1.46 -2.14 0.05; O -0.53 2.15 -1.63; In 2.24 -1.17 -1.22; O -1.27 -0.10 2.65; O 0.63 -1.63 -2.39; Ga -0.58 -2.65 -1.47; In -1.75 1.73 1.89; O 1.10 -1.47 2.67; O -3.13 1.55 -0.09", "imaginary_wavenumber_cm⁻¹": 89}, "end": {"it_is": "a fluoride ion", "its_anions": [{"atom": "F", "its_metals_(and_how_many_O_each_has)": "Ga at 2.00 Å (4 O), In at 2.17 Å (4 O)", "Bader_charge_e": -0.79}]}, "end_over_the_start_eV": {"r²SCAN": 0.79, "HSE06": 0.8, "DD-PBE0": 0.83, "HISS": 0.9, "HSE06, relaxed": 0.79}, "barrier_eV": {"r²SCAN": 1.14, "HSE06": 1.17, "DD-PBE0": 1.19, "HISS": 1.26, "HSE06, relaxed": 1.17}, "barrier's_range_across_methods": {"eV": 0.12, "percent_of_their_mean": 10}, "zero-point_change_eV": -0.03, "rates": {"100 °C": {"prefactor_THz": 730.0, "log10_of_the_rate_per_second": {"r²SCAN": -0.5, "HSE06": -0.9, "DD-PBE0": -1.3, "HISS": -2.1, "HSE06, relaxed": -0.9}, "range_in_decades": 1.6}, "250 °C": {"prefactor_THz": 720.0, "log10_of_the_rate_per_second": {"r²SCAN": 3.9, "HSE06": 3.6, "DD-PBE0": 3.3, "HISS": 2.7, "HSE06, relaxed": 3.6}, "range_in_decades": 1.1}, "400 °C": {"prefactor_THz": 710.0, "log10_of_the_rate_per_second": {"r²SCAN": 6.3, "HSE06": 6.1, "DD-PBE0": 5.9, "HISS": 5.4, "HSE06, relaxed": 6.1}, "range_in_decades": 0.9}}}], "barriers_of_the_other_hops_that_were_found,_in_r²SCAN_at_the_lower_cutoff_eV": [1.33, 1.81]}], "note_on_the_runs": "A run of rough relaxations has up to four, with the time of all and the steps of the longest.", "run_times": ["rough r²SCAN relaxations of a search, in our DFT code, 6 runs (175 atoms): 369 to 803 s each on 4 vCPUs (AMD EPYC, AMD EPYC 9755, Intel Xeon).", "rough r²SCAN bands, with their saddles and descents, in our DFT code, 16 runs (175 atoms): 940 to 11,297 s each on 4 vCPUs (AMD EPYC, AMD EPYC 9755, Intel Xeon).", "r²SCAN saddle search and single point, in our DFT code, 2 runs (175 atoms): 345 to 364 s each on 8 vCPUs (AMD EPYC 9755).", "single points in HSE06, DD-PBE0, HISS, with the search for lower states, in our DFT code, 4 runs (175 atoms): 41 to 58 s each on one H100.", "HSE06 saddle search and single point, in our DFT code, 2 runs (175 atoms): 36 to 38 s each on one H100.", "r²SCAN relaxation and single point, in our DFT code, 2 runs (175 atoms): 242 to 259 s each on 8 vCPUs (AMD EPYC 9755).", "HSE06 relaxation and single point, in our DFT code, 2 runs (175 atoms): 27 to 28 s each on one H100.", "the whole cell's rough r²SCAN force constants, by finite differences, in our DFT code, 3 runs (175 atoms): 213 to 216 s each on one H100."]}